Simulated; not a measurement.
{"series": "Wet etching by HF with H₃O⁺, with 3 further water molecules: B(OH)₂ bound to a bridge", "what_changes": "the group that leaves", "about": "These values are gathered from the members' own records, and the series may have further members that aren't given here. A pair of members is compared in the methods that have both. The methods disagree on it if two put it in opposite orders, each by more than any stated margin, and it's otherwise too close to tell if one is within that margin. Signs are counted likewise. A percentage is null where the mean size is within the margin. Agreement between methods doesn't show that they're right.", "quantities": [{"quantity": "the free-energy barrier at 25 °C, in kJ/mol, as the largest rise from the separate reactants, their complex or an intermediate", "methods_and_checks": ["Each cluster is a free molecule, whose name gives the bond that breaks after a dash, or as atoms 1 and 2 of its SMILES, and one step's rate isn't a film's etch rate. The functionals' values are def2-TZVPD single points by PySCF 2.15.1, in SMD water unless another continuum is named, on B3LYP-D4's structures, which a learned potential proposed, and with B3LYP-D4's vibrations. Any CCSD(T) is Psi4 1.11's DLPNO, with MP2's correction to the basis limit and ωB97M-V's solvation. The separate reactants are the cluster alone, and the etchant with its waters, each at 1 mol/L but for water, which is pure. Every method's barrier is along the path whose top is the lowest found by ωB97M-V, though it may start from a minimum beside that path, and every method's highest free energy is on that same path, which needn't be the lowest by the other methods. These calculations missed their check against measurements. ωB97M-V's barriers are 13 kJ/mol (17%) off on average for molecules in water, and order 49 of 53 clearly different pairs rightly, but its differences are about as far off as the measured ones are large. Against films' etch rates it's 27 kJ/mol (30%) off for Si, Ge and their compounds, and 44 (54%) too low for metals' oxides. It orders only 24 of 35 clear pairs of films rightly, and wrongly makes nitride faster than silica in dilute HF, and Ge slower than Si in H₂O₂.", "The etchant's parts start together, and the cost of bringing them together from a dilute bath is left out."], "members": [{"member": "B(OH)₂–OB(OH)₂", "note": "Associative. Its zero leaves out the coming together of HF and H₃O⁺ from a dilute bath, whose free energy is +21 kJ/mol by ωB97M-V at 1 mol/L, from three waters round each.", "ωB97M-V": 50.2, "PBE0-D3(BJ)": 52.9, "r²SCAN-D4": 45.1, "LC-ωPBE-D3(BJ)": 55.3, "ωB97M-V in C-PCM": 54.9}, {"member": "B(OH)₂–OSi(OH)₃", "note": "Associative. Its zero leaves out the coming together of HF and H₃O⁺ from a dilute bath, whose free energy is +21 kJ/mol by ωB97M-V at 1 mol/L, from three waters round each.", "ωB97M-V": 46.7, "PBE0-D3(BJ)": 45.9, "r²SCAN-D4": 42.7, "LC-ωPBE-D3(BJ)": 50.7, "CCSD(T)": 54.0, "ωB97M-V in C-PCM": 44.9}, {"member": "B(OH)₂–OPO(OH)₂", "note": "Associative. Its zero leaves out the coming together of HF and H₃O⁺ from a dilute bath, whose free energy is +21 kJ/mol by ωB97M-V at 1 mol/L, from three waters round each.", "ωB97M-V": 31.6, "PBE0-D3(BJ)": 37.3, "r²SCAN-D4": 29.7, "LC-ωPBE-D3(BJ)": 36.2, "ωB97M-V in C-PCM": 42.7}, {"member": "B(OH)₂–NHSiH₃", "note": "Associative. Its zero leaves out the coming together of HF and H₃O⁺ from a dilute bath, whose free energy is +21 kJ/mol by ωB97M-V at 1 mol/L, from three waters round each.", "ωB97M-V": 33.6, "PBE0-D3(BJ)": 41.0, "r²SCAN-D4": 36.9, "LC-ωPBE-D3(BJ)": 40.4, "CCSD(T)": 38.2, "ωB97M-V in C-PCM": 34.7}, {"member": "B(OH)₂–NHBH₂", "note": "Associative. Its zero leaves out the coming together of HF and H₃O⁺ from a dilute bath, whose free energy is +21 kJ/mol by ωB97M-V at 1 mol/L, from three waters round each.", "ωB97M-V": 59.5, "PBE0-D3(BJ)": 62.6, "r²SCAN-D4": 56.9, "LC-ωPBE-D3(BJ)": 64.3, "CCSD(T)": 65.3, "ωB97M-V in C-PCM": 63.7}], "agreement": {"margin": 4.0, "all methods": {"on_each_member's_sign": {"agree": 5, "disagree": 0}, "on_each_pair's_order": {"agree": 7, "disagree": 1, "too_close_to_tell": 2}}, "PBE0-D3(BJ) against ωB97M-V": {"on_each_member's_sign": {"agree": 5, "disagree": 0}, "on_each_pair's_order": {"agree": 8, "disagree": 0, "too_close_to_tell": 2}, "mean_difference": 3.62, "mean_absolute_difference_as_percent_of_the_mean_size": 8.9, "mean_absolute_difference_in_changes_between_members_as_percent_of_their_mean_size": 26.8}, "r²SCAN-D4 against ωB97M-V": {"on_each_member's_sign": {"agree": 5, "disagree": 0}, "on_each_pair's_order": {"agree": 8, "disagree": 0, "too_close_to_tell": 2}, "mean_difference": -2.06, "mean_absolute_difference_as_percent_of_the_mean_size": 7.6, "mean_absolute_difference_in_changes_between_members_as_percent_of_their_mean_size": 26.1}, "LC-ωPBE-D3(BJ) against ωB97M-V": {"on_each_member's_sign": {"agree": 5, "disagree": 0}, "on_each_pair's_order": {"agree": 8, "disagree": 0, "too_close_to_tell": 2}, "mean_difference": 5.06, "mean_absolute_difference_as_percent_of_the_mean_size": 11.4, "mean_absolute_difference_in_changes_between_members_as_percent_of_their_mean_size": 8.4}, "ωB97M-V in C-PCM against ωB97M-V": {"on_each_member's_sign": {"agree": 5, "disagree": 0}, "on_each_pair's_order": {"agree": 7, "disagree": 0, "too_close_to_tell": 3}, "mean_difference": 3.86, "mean_absolute_difference_as_percent_of_the_mean_size": 10.3, "mean_absolute_difference_in_changes_between_members_as_percent_of_their_mean_size": 40.6}, "CCSD(T) against ωB97M-V": {"on_each_member's_sign": {"agree": 3, "disagree": 0}, "on_each_pair's_order": {"agree": 3, "disagree": 0}, "mean_difference": 5.9, "mean_absolute_difference_as_percent_of_the_mean_size": 12.7, "mean_absolute_difference_in_changes_between_members_as_percent_of_their_mean_size": 10.4}}}, {"quantity": "the path's highest free energy above the separate reactants at 25 °C, in kJ/mol", "methods_and_checks": ["Each cluster is a free molecule, whose name gives the bond that breaks after a dash, or as atoms 1 and 2 of its SMILES, and one step's rate isn't a film's etch rate. The functionals' values are def2-TZVPD single points by PySCF 2.15.1, in SMD water unless another continuum is named, on B3LYP-D4's structures, which a learned potential proposed, and with B3LYP-D4's vibrations. Any CCSD(T) is Psi4 1.11's DLPNO, with MP2's correction to the basis limit and ωB97M-V's solvation. The separate reactants are the cluster alone, and the etchant with its waters, each at 1 mol/L but for water, which is pure. Every method's barrier is along the path whose top is the lowest found by ωB97M-V, though it may start from a minimum beside that path, and every method's highest free energy is on that same path, which needn't be the lowest by the other methods. These calculations missed their check against measurements. ωB97M-V's barriers are 13 kJ/mol (17%) off on average for molecules in water, and order 49 of 53 clearly different pairs rightly, but its differences are about as far off as the measured ones are large. Against films' etch rates it's 27 kJ/mol (30%) off for Si, Ge and their compounds, and 44 (54%) too low for metals' oxides. It orders only 24 of 35 clear pairs of films rightly, and wrongly makes nitride faster than silica in dilute HF, and Ge slower than Si in H₂O₂.", "The etchant's parts start together, and the cost of bringing them together from a dilute bath is left out."], "members": [{"member": "B(OH)₂–OB(OH)₂", "ωB97M-V": 50.2, "PBE0-D3(BJ)": 52.9, "r²SCAN-D4": 45.1, "LC-ωPBE-D3(BJ)": 55.3, "ωB97M-V in C-PCM": 54.9}, {"member": "B(OH)₂–OSi(OH)₃", "ωB97M-V": 46.7, "PBE0-D3(BJ)": 45.9, "r²SCAN-D4": 42.7, "LC-ωPBE-D3(BJ)": 50.7, "CCSD(T)": 54.0, "ωB97M-V in C-PCM": 44.9}, {"member": "B(OH)₂–OPO(OH)₂", "ωB97M-V": 31.6, "PBE0-D3(BJ)": 33.6, "r²SCAN-D4": 28.5, "LC-ωPBE-D3(BJ)": 36.2, "ωB97M-V in C-PCM": 42.7}, {"member": "B(OH)₂–NHSiH₃", "ωB97M-V": 33.6, "PBE0-D3(BJ)": 41.0, "r²SCAN-D4": 36.9, "LC-ωPBE-D3(BJ)": 40.4, "CCSD(T)": 38.2, "ωB97M-V in C-PCM": 34.7}, {"member": "B(OH)₂–NHBH₂", "ωB97M-V": 59.5, "PBE0-D3(BJ)": 62.6, "r²SCAN-D4": 56.9, "LC-ωPBE-D3(BJ)": 64.3, "CCSD(T)": 65.3, "ωB97M-V in C-PCM": 63.7}], "agreement": {"margin": 4.0, "all methods": {"on_each_member's_sign": {"agree": 5, "disagree": 0}, "on_each_pair's_order": {"agree": 7, "disagree": 1, "too_close_to_tell": 2}}, "PBE0-D3(BJ) against ωB97M-V": {"on_each_member's_sign": {"agree": 5, "disagree": 0}, "on_each_pair's_order": {"agree": 8, "disagree": 0, "too_close_to_tell": 2}, "mean_difference": 2.88, "mean_absolute_difference_as_percent_of_the_mean_size": 7.2, "mean_absolute_difference_in_changes_between_members_as_percent_of_their_mean_size": 24.2}, "r²SCAN-D4 against ωB97M-V": {"on_each_member's_sign": {"agree": 5, "disagree": 0}, "on_each_pair's_order": {"agree": 8, "disagree": 0, "too_close_to_tell": 2}, "mean_difference": -2.3, "mean_absolute_difference_as_percent_of_the_mean_size": 8.2, "mean_absolute_difference_in_changes_between_members_as_percent_of_their_mean_size": 25.1}, "LC-ωPBE-D3(BJ) against ωB97M-V": {"on_each_member's_sign": {"agree": 5, "disagree": 0}, "on_each_pair's_order": {"agree": 8, "disagree": 0, "too_close_to_tell": 2}, "mean_difference": 5.06, "mean_absolute_difference_as_percent_of_the_mean_size": 11.4, "mean_absolute_difference_in_changes_between_members_as_percent_of_their_mean_size": 8.4}, "ωB97M-V in C-PCM against ωB97M-V": {"on_each_member's_sign": {"agree": 5, "disagree": 0}, "on_each_pair's_order": {"agree": 7, "disagree": 0, "too_close_to_tell": 3}, "mean_difference": 3.86, "mean_absolute_difference_as_percent_of_the_mean_size": 10.3, "mean_absolute_difference_in_changes_between_members_as_percent_of_their_mean_size": 40.6}, "CCSD(T) against ωB97M-V": {"on_each_member's_sign": {"agree": 3, "disagree": 0}, "on_each_pair's_order": {"agree": 3, "disagree": 0}, "mean_difference": 5.9, "mean_absolute_difference_as_percent_of_the_mean_size": 12.7, "mean_absolute_difference_in_changes_between_members_as_percent_of_their_mean_size": 10.4}}}]}